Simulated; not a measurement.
{"property": "nucleation of a metal on a surface: a small cluster, flat against heaped", "metal": "Mg", "atoms": 6, "substrate": "hydroxylated monoclinic HfO₂(-111), with 2.3 terminal OH and 2.3 bridging OH per nm²", "series": ["Mg clusters on hydroxylated monoclinic HfO₂(-111), with 2.3 terminal OH and 2.3 bridging OH per nm², by the number of atoms", "Clusters of 6 atoms on hydroxylated monoclinic HfO₂(-111), with 2.3 terminal OH and 2.3 bridging OH per nm², by the metal", "Clusters of 6 Mg atoms, by the substrate"], "slab": "The slab was cut from the bulk crystal, with 3 trilayers, of which the lowest is held. Water was split on it, at places that were sought with the learned potential PET-MAD and ranked in r²SCAN+rVV10. Its back has the same ending, which is held too. Its cell has 126 atoms. A terminal OH can lean over to bridge two Hf at almost no change of energy, so an adsorbate can move it. On the like face of ZrO₂ every OH is bridging.", "method": "Plane-wave PAW DFT, with a dipole correction, a 2×2 k-mesh and 0.03 eV of Gaussian smearing, from which the energies are extrapolated to none. r²SCAN+rVV10 (cutoff 570 eV) chose the structures. PBEsol (510 eV) and rev-vdW-DF2 (510 eV) relaxed those again wherever they give a value, with no wider search. All are on r²SCAN+rVV10's lattice. HSE06+D3(BJ) (510 eV) gives single points on r²SCAN+rVV10's structures. In the DFT code each final energy had a search for lower electronic states with collinear spins, which doesn't try every magnetic order. There is no spin–orbit, zero-point or thermal term, and no vibrations were calculated. The free atom is in each method's lowest state, which needn't be the real atom's.", "search": "The learned potentials PET-MAD-S v1.6.0 and PET-OMat-S v1.0.0 (with D3) and a third one relaxed 510 random, grown and altered starts, and any that split or came within 4.3 Å of its periodic image was dropped. r²SCAN+rVV10 at 450 eV on a 1×1 k-mesh shifted off Γ began to relax 26 of their low structures, and went on with 8, of which 3 had the full settings. A potential also chose some of the relaxations' steps, but every structure here ends on DFT's own forces (at most 0.06 eV/Å, or 0.08 in the other relaxed methods).", "definitions": "A cluster is heaped if an atom sits on top of others, or stands over 1.2 Å above one and clearly further from the slab, so an upright one counts. Any other is called flat, and can be tilted, puckered or even three-dimensional. Either may be a saddle. One under which a bond of the slab has parted counts apart, as reacted. Reactions, alloying and defects weren't searched for. But for their difference, the energies are of the lower of flat and heaped, and a positive binding is a gain.", "known_errors": "This method missed our own marks against measurements. In r²SCAN+rVV10, dimers' binding on metals had a median error of 47% (0.09 eV; always guessing the measured median gives 34%), too strong in 6 of 14, with the right sign in 10 of 11 changes over 0.1 eV. Lone atoms' binding, nearly all on metals, had a median error of 26% (0.53 eV; always guessing the measured median gives 15%), too strong in 21 of 26, with the right sign in 48 of 62 changes over 0.1 eV. Whether the flat cluster of six is the lower gave the observed wetting in 50 of 59 pairs, and wrongly said 'wets' in 9 and 'does not wet' in 0, while guessing that metals alone are wetted gets 50. No nitride, silica or passivated face was among these. A search of twice the effort from another seed, on 25 random pairs of this sort, ended over 0.1 eV lower for 8 of 129 structures and as much higher for 1 (by at most 1.2 eV, or 11% of that one's binding against free atoms). It found 6 forms that the first hadn't, and missed 3. With a denser mesh (and a metal one layer thicker) or a wider sheet, the binding per atom of 12 clusters of four against free atoms moved by at most 0.09 eV (2%). Heaped less flat moved by at most 0.11 eV (10% of its mean size), but for one case whose new search missed the lowest heap, by 2.0 eV.", "doubts": ["Some of these results are doubtful; see the notes after them."], "note": "Its flat form's atoms differ in height by 0.9 Å, so that form isn't a level layer.", "energies_eV": {"heaped less flat, for the whole cluster (positive if flat is lower)": {"r²SCAN+rVV10": -0.25, "PBEsol": -0.37, "rev-vdW-DF2": -0.27, "HSE06+D3(BJ)": -0.27}, "binding per atom, against lone adatoms": {"r²SCAN+rVV10": 0.37, "PBEsol": 0.39, "rev-vdW-DF2": 0.27, "HSE06+D3(BJ)": 0.42}, "binding of the last atom, against a lone adatom": {"r²SCAN+rVV10": 0.49, "PBEsol": 0.54, "rev-vdW-DF2": 0.3}, "energy per atom over the bulk metal": {"r²SCAN+rVV10": 0.59, "PBEsol": 0.67, "rev-vdW-DF2": 0.53}, "binding per atom, against free atoms": {"r²SCAN+rVV10": 1.22, "PBEsol": 1.04, "rev-vdW-DF2": 0.84, "HSE06+D3(BJ)": 1.17}, "binding against two clusters, of 4 and 2 atoms": {"r²SCAN+rVV10": -0.01, "PBEsol": 0.3, "rev-vdW-DF2": 0.08, "HSE06+D3(BJ)": 0.18}, "binding against two clusters, of 3 and 3 atoms": {"r²SCAN+rVV10": 0.34, "PBEsol": 0.54, "rev-vdW-DF2": 0.35}}, "agreement_on_the_sign": {"heaped less flat, for the whole cluster (positive if flat is lower)": "all 4 methods agree", "binding per atom, against lone adatoms": "all 4 methods agree"}, "structures_in_r²SCAN+rVV10": {"surface_cell_ang": [[11.87, 0.0], [-4.94, 11.03]], "flat": {"shape": "planar", "raised_atoms": 0, "distances_between_neighbours_ang": [2.89, 2.97, 2.99, 3.16, 3.21, 3.27, 3.3, 3.32, 3.44], "each_atom's_nearest_in_the_slab_ang": ["O 1.98, O 2.25", "O 2.00, O 2.06", "O 2.16", "O 2.21, H 2.35", "O 2.12", "O 1.99"], "heights_over_the_clean_slab's_highest_atom_but_H_ang": [0.66, 0.65, 0.99, 1.51, 0.94, 1.13], "largest_move_of_a_slab_atom_but_H_ang": 0.65, "bader_charge_e": 3.39, "atoms'_Hirshfeld_moments_muB": [0.1, 0.0, -0.5, -0.2, 0.3, -0.1], "moment_of_the_cell_muB": 0.0, "highest_filled_and_lowest_empty_level_on_the_mesh_from_the_vacuum_eV": [-3.62, -2.92], "binding_within_the_cluster_lifted_off_and_frozen_eV": 1.88, "binding_of_that_frozen_cluster_to_the_slab_eV": 5.19, "distance_to_its_periodic_image_ang": 6.2, "atoms_from_its_middle_ang": ["Mg 0.38 -2.87 -0.32", "Mg -2.29 -1.18 -0.33", "Mg -2.21 2.07 0.01", "Mg 0.30 -0.01 0.53", "Mg 3.36 -1.17 -0.04", "Mg 0.46 3.17 0.15"], "nearest_slab_atoms_ang": ["O 1.35 -4.52 -0.83", "O 2.02 2.57 -0.93", "O -4.20 -1.26 -0.89", "O -2.09 -1.26 -2.38", "O 3.35 -1.11 -2.16", "O -2.28 2.55 -2.09", "O 0.73 -0.04 -1.64", "O 0.41 -2.67 -2.56", "H 1.26 0.76 -1.47", "H 2.16 -4.76 -0.37", "H 2.84 2.24 -0.52", "H -4.99 -0.99 -0.40", "Hf -1.14 0.74 -2.64", "O 0.16 2.27 -2.88", "H -5.19 2.95 -0.83", "Hf -4.16 -0.85 -2.96", "Hf -1.65 -3.30 -2.83", "Hf 1.52 -4.54 -2.91", "Hf 4.47 -2.97 -2.56", "O 1.06 4.65 -2.79", "Hf -0.97 4.12 -2.78"]}, "heaped": {"shape": "three-dimensional", "raised_atoms": 1, "distances_between_neighbours_ang": [2.91, 2.93, 2.97, 2.98, 3.09, 3.13, 3.23, 3.34], "each_atom's_nearest_in_the_slab_ang": ["O 1.98, O 2.14", "O 1.99", "H 2.65", "O 1.99, O 2.18", "O 2.10", "O 2.19, O 2.21, H 2.43"], "heights_over_the_clean_slab's_highest_atom_but_H_ang": [0.73, 1.09, 2.28, 0.41, 0.95, 0.57], "largest_move_of_a_slab_atom_but_H_ang": 1.53, "atoms'_Hirshfeld_moments_muB": [0.1, 0.1, 0.3, 0.1, 0.4, 0.0], "moment_of_the_cell_muB": 2.0, "highest_filled_and_lowest_empty_level_on_the_mesh_from_the_vacuum_eV": [-3.48, -2.88], "binding_within_the_cluster_lifted_off_and_frozen_eV": 1.71, "binding_of_that_frozen_cluster_to_the_slab_eV": 5.62, "distance_to_its_periodic_image_ang": 5.1, "atoms_from_its_middle_ang": ["Mg -1.59 -2.54 -0.27", "Mg 1.19 1.76 0.08", "Mg 0.43 -0.99 1.28", "Mg 1.07 -3.68 -0.60", "Mg -1.57 0.69 -0.05", "Mg 0.46 4.76 -0.44"], "nearest_slab_atoms_ang": ["O -3.43 -2.82 -0.93", "O 2.42 -5.08 -1.00", "O 2.91 1.62 -0.90", "O -1.51 1.17 -2.10", "O -1.32 -2.64 -2.39", "O 1.42 -1.78 -1.61", "O 2.06 5.67 -1.63", "O -0.59 4.69 -2.38", "O 1.10 -4.03 -2.95", "H -1.62 6.00 -0.57", "H 1.83 -1.17 -0.97", "H 3.74 1.33 -0.51", "H -4.25 -2.64 -0.46", "H 2.59 6.31 -1.11", "O 0.97 0.88 -2.70", "Hf 0.27 6.77 -2.60", "H -3.83 2.60 -0.95", "Hf -0.36 -0.67 -2.60", "Hf -0.89 -4.69 -2.84", "Hf -0.20 2.71 -2.84", "O 1.81 3.26 -2.99", "Hf -3.35 -2.24 -2.99", "Hf 2.42 -2.49 -3.36"]}}, "states_in_HSE06+D3(BJ)": {"flat": {"moment_of_the_cell_muB": 0.0, "highest_filled_and_lowest_empty_level_on_the_mesh_from_the_vacuum_eV": [-3.64, -2.77]}, "heaped": {"moment_of_the_cell_muB": 2.0, "highest_filled_and_lowest_empty_level_on_the_mesh_from_the_vacuum_eV": [-3.5, -2.7]}, "clean slab": {"band_edges_from_the_vacuum_on_a_2x2_mesh_through_Gamma_eV": [-7.74, -1.76]}, "D3's_part_of_heaped_less_flat_which_can_jump_with_coordination_eV": 0.04}, "lone_adatom": {"binding_against_the_free_atom_eV": {"r²SCAN+rVV10": 0.85, "PBEsol": 0.65, "rev-vdW-DF2": 0.57, "HSE06+D3(BJ)": 0.74}, "in_r²SCAN+rVV10": {"each_atom's_nearest_in_the_slab_ang": ["O 1.99, O 2.17"], "heights_over_the_clean_slab's_highest_atom_but_H_ang": [0.75], "largest_move_of_a_slab_atom_but_H_ang": 0.37, "bader_charge_e": 0.84, "atoms'_Hirshfeld_moments_muB": [-0.3], "moment_of_the_cell_muB": 0.0, "highest_filled_and_lowest_empty_level_on_the_mesh_from_the_vacuum_eV": [-3.69, -2.44]}}, "free_atom's_unpaired_electrons": {"r²SCAN+rVV10": 0.0, "PBEsol": 0.0, "rev-vdW-DF2": 0.0, "HSE06+D3(BJ)": 0.0}, "bulk_metal_cohesive_energy_eV": {"r²SCAN+rVV10": 1.82, "PBEsol": 1.72, "rev-vdW-DF2": 1.37}, "clean_slab_in_r²SCAN+rVV10": {"band_edges_from_the_vacuum_on_a_2x2_mesh_through_Gamma_eV": [-7.01, -2.15]}, "other_runs": "Those of the lone adatom, the clean slab and the other references are in this pair's record of two atoms, and each smaller cluster's in its own.", "notes_on_the_results": {"doubts": ["The program questioned the state or energy of the heaped cluster in r²SCAN+rVV10 (unconfirmed_state)."]}, "run_times": ["relaxations with a learned potential, and not DFT, 5 runs (132 atoms): 2 to 46 s each on one shared H100.", "search for a cluster's structures on the learned potential PET-MAD-S v1.6.0 (132 atoms): 1,225 s on 8 vCPUs (AMD EPYC).", "search for a cluster's structures on the learned potential PET-OMat-S v1.0.0 (132 atoms): 800 s on 8 vCPUs (AMD EPYC).", "r²SCAN+rVV10 points of a first look at a cluster, in the DFT code, 8 runs (132 atoms): 14 to 25 s each on one H100.", "r²SCAN+rVV10 points of a first look at a cluster (first steps chosen on PET-MAD-S v1.6.0, corrected to them), in the DFT code, 8 runs (132 atoms): 24 to 40 s each on one H100.", "r²SCAN+rVV10 points of a first look at a cluster (first steps chosen on PET-OMat-S v1.0.0, corrected to them), in the DFT code, 10 runs (132 atoms): 25 to 37 s each on one H100.", "r²SCAN+rVV10 points that relax a cluster (first steps chosen on PET-MAD-S v1.6.0, corrected to them), in the DFT code, 3 runs (132 atoms): 41 to 61 s each on one H100.", "r²SCAN+rVV10 points that relax a cluster (first steps chosen on PET-OMat-S v1.0.0, corrected to them), in the DFT code, 5 runs (132 atoms): 29 to 62 s each on one H100.", "r²SCAN+rVV10 points that relax a cluster, with the search for lower states (first steps chosen on PET-OMat-S v1.0.0, corrected to them), in the DFT code, 2 runs (132 atoms): 106 to 279 s each on one H100.", "r²SCAN+rVV10 points that relax a cluster, with the search for lower states (first steps chosen on PET-MAD-S v1.6.0, corrected to them), in the DFT code (132 atoms): 87 s on one H100.", "PBEsol points that relax a cluster, with the search for lower states (first steps chosen on PET-MAD-S v1.6.0, corrected to them), in the DFT code (132 atoms): 63 s on one H100.", "rev-vdW-DF2 points that relax a cluster, with the search for lower states (first steps chosen on PET-MAD-S v1.6.0, corrected to them), in the DFT code (132 atoms): 75 s on one H100.", "HSE06+D3(BJ) single point of a cluster on its slab, with the search for lower states, in the DFT code, 2 runs (132 atoms): 192 to 271 s each on one H100.", "r²SCAN+rVV10 single points of a cluster lifted off its slab, with the search for lower states, in the DFT code, 2 runs (6 atoms): 12 to 19 s each on one H100.", "PBEsol points that relax a cluster, with the search for lower states (first steps chosen on PET-OMat-S v1.0.0, corrected to them), in the DFT code (132 atoms): 63 s on one H100.", "rev-vdW-DF2 points that relax a cluster, with the search for lower states (first steps chosen on PET-OMat-S v1.0.0, corrected to them), in the DFT code (132 atoms): 66 s on one H100."]}